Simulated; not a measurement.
{"film": "amorphous In–Ga–Sn–Zn oxide (In:Ga:Sn:Zn = 2:1:1:2)", "defect": "an oxygen vacancy", "series": "Oxygen vacancies in amorphous In–Ga–Sn–Zn oxide (In:Ga:Sn:Zn = 2:1:1:2), from site to site", "method": "Plane-wave PAW DFT in our DFT code, at the one k-point (¼, ¼, ¼) and at the film's own fixed lattice. r²SCAN found the structures, with the middle of a smooth cutoff at 330 eV in the searches and then at 540 eV. HSE06, DD-PBE0 and HISS are single points at those structures, at 510 eV. DD-PBE0 has 1/ε∞ = 0.259 of exact exchange, by the film's calculated ε∞, and HISS is a double range-separated hybrid. An even number of electrons was relaxed without spin, and then tested for a lower magnetic state in r²SCAN, but in the hybrids only at saddles with a narrow gap. \"HSE06, relaxed\" is no single point, but has each structure converged again in HSE06. At each charge DFT relaxed starting structures about the site, and for a full shell that stayed there a learned potential proposed more. The lowest form at the site was taken, which needn't be the lowest in the cell. Where hops were searched, it then settled, step by step, into any lower minimum that it reaches with its electrons kept, either over less than 0.2 eV or, if that minimum is no hop away, by a way no higher than its lowest hop. Values are for the settled form unless they say otherwise. A vacancy lies at that O site of the perfect film which is left over when all O are matched to those by the least movement, so it can move while trapped electrons stay on some of the same metals. An ionised one often settles at another site, and its main level then includes that move. Annealing, which wasn't done, would let an ionised one find lower sites and the glass close up further about it, and so raise its levels. Where no other start held two electrons, some moved metals or an O by 1 to 3 Å to make room for them, and how fast such a form arises is unknown. A hop moves an O or H by over 1.5 Å to another site, or changes what an H is bonded to. It keeps any trapped electrons at every minimum and saddle on its way, and in r²SCAN has a barrier back of at least 0.15 eV. Its barrier is r²SCAN's highest saddle over the start, with no zero-point energy or correction for images. Where it has several, those within 0.1 eV of that one were tested too, and some lower ones, as where its prefactor is large. Its rate adds the waiting time over any of them that lengthens the wait by a quarter or more in some method. An untested one may still be the slowest. A rate is along that one way, and counts no time in any minimum but the start. A hop's end may fall further. A single hop may be undone, so these aren't the activation energies of diffusion. Climbing-image nudged elastic bands (NEBs) ran towards the likeliest neighbouring minima. A saddle was sought at each hump, and any that converged was relaxed down both sides, until saddles, or NEBs with no hump, joined the two ends, or a few rounds had run. The lowest hops found are given, with each sort of end in turn. Rates are from harmonic transition-state theory with quantum modes and no thermal expansion, times Skodje and Truhlar's tunnelling factor for a parabolic barrier. A prefactor is one saddle's rate divided by exp(−barrier/kT), so it includes the zero-point energy, which the barrier leaves out. Every method's rate has r²SCAN's prefactor, in which any other mode within 15 cm⁻¹ of zero counts as 15. The modes are the whole cell's, at the lower cutoff. Structures and charges are r²SCAN's. A metal counts as bonded to O and to H within 2.65 and 2.45 Å for In, 2.35 and 2.2 Å for Ga, 2.6 and 2.35 Å for Sn and 2.5 and 2.25 Å for Zn. A bond to O is broken or made if it passes that by 0.15 Å on both sides. Coordinates are in Å from the O, the vacant site, the H or the middle of two H.", "film's_making": "The film is modelled by 6 cubic and periodic cells of 145 atoms, with no surface and no hydrogen of their own. They're fully oxidised (In at +3, Ga at +3, Sn at +4, Zn at +2), so no cation dopes them, and they have no carriers. A learned potential cooled each from a melt, at 30 K/ps from 1,900 to 700 K, at no pressure. Its cations began mixed at random, and cells so small can't show whether they would separate. 1 more of this film's cells was dropped for beginning to crystallise. r²SCAN relaxed the cells to zero pressure, though a cube keeps a shear stress, mostly of 1 to 2 GPa, and aged them: it put a vacancy (neutral, and +2) or a proton at each O, or a hydride beside each metal atom, relaxed, undid that and relaxed again, and kept forms that were over 0.04 eV lower with no O–O or metal–metal bond. A wider search can still find lower ones. A sputtered or ALD film isn't made so, and its structure may differ.", "known_errors": "A random sample of defects was repeated, across some tens of amorphous oxides of In or Sn with various other cations. At the same structures, 55 r²SCAN barriers differed in VASP by 0.04 eV (root mean square; 5% of their mean). Against the RPA at the same structures, 227 barriers differed by 14% of their mean in r²SCAN, 8% in HSE06, 7% in DD-PBE0 and 18% in HISS (root mean squares). On average r²SCAN's were 7% lower, and HISS's 7% higher. The following tests are of the same methods in amorphous In–Ga–Zn oxides, and not in this film. At 34 sites r²SCAN's search was repeated with twice the effort and another seed. Of their 50 lowest barriers, 37 stayed within 0.05 eV. The rest moved by a median of 24%, and three several-fold, mostly as the defect began in another form. At the full cutoff and with opposite finite differences, 12 hops' r²SCAN prefactors moved by 0.08 of a decade (root mean square; 20%), but the harmonic approximation itself wasn't tested. Converged again in cells eight times as large, in r²SCAN at the lower cutoff, 61 barriers moved by 0.10 eV (root mean square; 12% of their mean), and most where the defect rearranges the film widely. Nine more had saddles whose filled level lay over r²SCAN's conduction edge or within 0.3 eV of it, and at least four of those ionised. Even with their electrons kept at the defect, the nine fell by 25% on average (17% in HSE06 at those structures), and two by over 75%. ", "lab_check": "Nothing that this method gives for defects in this film has been checked against measurements. Against six measured amorphous oxides with Sn or Mg, HSE06's gaps were on average 31% too narrow, and HISS's and DD-PBE0's 12 and 15% off (root mean squares). What follows is of the same method in oxides of In, Ga and Zn alone. We found no measured barrier or rate that is known to be this defect's, so these values are unchecked. Models of films' anneals and transistors' drift that were built on like calculations have missed their tests against measurements.", "cell": {"atoms": "In20 Ga10 Sn10 Zn20 O85", "side_Å": 12.06, "film's_density_g/cm³": 6.36}, "site": "cell 2, site 72 (GaSnZn), an O that was chosen at random, apart from its cell's others", "charges": [{"charge": "+2", "start": {"vacant_O_site_in_the_perfect_film,_which_isn't_the_chosen_one": {"its_metals_(and_how_many_O_each_has)": "Zn at 1.90 Å (4 O), Sn at 2.00 Å (6 O), Zn at 2.02 Å (5 O)", "Bader_charge_e": -1.27, "electron's_potential_energy_over_the_mean_at_O_eV": 0.62}}, "search": "21 relaxations at neighbouring places, 51 NEBs and 59 saddles", "hops": [{"hop": "the vacancy moves", "saddles_on_the_way": 3, "film's_change": {"furthest_move": "O by 2.97 Å", "move_over_0.5_Å": "9 O, 1 In, 3 Zn and 1 Ga", "bonds_broken": "4 In–O, 2 Ga–O, 1 Sn–O and 5 Zn–O", "bonds_made": "4 In–O, 1 Ga–O, 1 Sn–O and 7 Zn–O"}, "saddle": {"its_unstable_mode_moves_most": "O", "moving_O's_metals": "Ga at 1.83 Å (4 O), Zn at 1.93 Å (5 O), In at 2.17 Å (6 O)", "atoms_within_3.5_Å_of_the_moving_O_xyz": "O 0.00 0.00 0.00; Ga -0.43 1.40 1.09; Zn 0.72 -1.55 0.90; In -0.13 0.62 -2.07; O -0.69 2.46 -0.38; O 2.06 -0.04 1.81; O 2.34 -1.73 -0.23; O -1.74 -0.88 -2.24; Sn 2.98 0.22 0.02; Zn -0.04 -2.52 -1.76; O 0.91 -1.10 -2.73; O -2.17 1.32 1.89; O -0.32 -3.16 0.10; O 0.54 2.03 2.49; Zn -2.73 2.04 -0.42; O 1.46 2.15 -2.29; O 0.54 -2.06 2.76", "imaginary_wavenumber_cm⁻¹": 56}, "end": {"metals_about_the_emptied_site": "InGaSnZn"}, "end_over_the_start_eV": {"r²SCAN": -0.54, "HSE06": -0.68, "DD-PBE0": -0.68, "HISS": -0.78, "HSE06, relaxed": -0.68}, "barrier_eV": {"r²SCAN": 0.65, "HSE06": 0.65, "DD-PBE0": 0.66, "HISS": 0.8, "HSE06, relaxed": 0.65}, "barrier's_range_across_methods": {"eV": 0.15, "percent_of_their_mean": 22}, "zero-point_change_eV": 0.01, "other_saddles_that_slow_it": [{"over_r²SCAN's_highest_eV": {"r²SCAN": 0.0, "HSE06": 0.06, "DD-PBE0": 0.06, "HISS": 0.15}, "imaginary_wavenumber_cm⁻¹": 104, "zero-point_change_eV": -0.01, "prefactor_THz": {"100 °C": 0.19, "250 °C": 0.16, "400 °C": 0.15}}], "rates": {"100 °C": {"prefactor_THz": 0.13, "log10_of_the_rate_per_second": {"r²SCAN": 2.1, "HSE06": 1.6, "DD-PBE0": 1.4, "HISS": -1.5, "HSE06, relaxed": 1.7}, "range_in_decades": 3.6}, "250 °C": {"prefactor_THz": 0.12, "log10_of_the_rate_per_second": {"r²SCAN": 4.6, "HSE06": 4.3, "DD-PBE0": 4.1, "HISS": 2.1, "HSE06, relaxed": 4.3}, "range_in_decades": 2.5}, "400 °C": {"prefactor_THz": 0.12, "log10_of_the_rate_per_second": {"r²SCAN": 5.9, "HSE06": 5.7, "DD-PBE0": 5.6, "HISS": 4.0, "HSE06, relaxed": 5.7}, "range_in_decades": 1.9}}, "notes": ["Its rates count the other saddle given too, while the barrier and the prefactor beside them are those of r²SCAN's highest alone. A height over it is from single points at both saddles, as the search left them, with spin tested only at a narrow gap. Relaxed HSE06 takes HSE06's."]}, {"hop": "the vacancy moves", "saddles_on_the_way": 1, "film's_change": {"furthest_move": "O by 2.11 Å", "move_over_0.5_Å": "3 O, 1 In and 1 Zn", "bonds_broken": "1 In–O and 2 Zn–O", "bonds_made": "1 In–O and 2 Zn–O"}, "saddle": {"its_unstable_mode_moves_most": "O", "moving_O's_metals": "Zn at 1.88 Å (4 O), Sn at 1.89 Å (5 O)", "atoms_within_3.5_Å_of_the_moving_O_xyz": "O 0.00 0.00 0.00; Zn -0.88 1.49 0.73; Sn -0.11 -1.61 -0.98; O 0.77 1.74 1.86; O 1.72 -1.45 -1.74; O -0.93 -0.72 -2.78; O -2.14 -2.12 -0.78; Ga 2.53 0.20 -1.81; O -2.26 0.79 2.03; Zn -1.48 -0.80 2.78; O 2.17 -1.14 2.18; O 3.15 1.04 -0.31; O -3.22 0.68 -0.82; Zn -0.14 1.04 -3.27"}, "end": {"metals_about_the_emptied_site": "GaSnZn"}, "end_over_the_start_eV": {"r²SCAN": 0.51, "HSE06": 0.51, "DD-PBE0": 0.52, "HISS": 0.58}, "barrier_eV": {"r²SCAN": 0.74, "HSE06": 0.71, "DD-PBE0": 0.72, "HISS": 0.75, "HSE06, relaxed": 0.62}, "barrier's_range_across_methods": {"eV": 0.13, "percent_of_their_mean": 18}, "notes": ["At the end, relaxing in HSE06 led to another structure, with a move of 0.8 Å, so that has no value.", "It has no rates, as the start or the saddle has another imaginary mode, or the saddle none."]}, {"hop": "the vacancy moves", "saddles_on_the_way": 3, "at_the_highest": "a rearrangement on the way", "film's_change": {"furthest_move": "O by 2.55 Å", "move_over_0.5_Å": "7 O, 4 Zn, 1 Ga and 1 In", "bonds_broken": "3 In–O, 2 Ga–O, 1 Sn–O and 8 Zn–O", "bonds_made": "4 In–O, 3 Ga–O, 1 Sn–O and 8 Zn–O"}, "saddle": {"its_unstable_mode_moves_most": "Zn", "moving_O's_metals": "Zn at 2.01 Å (5 O), Ga at 2.12 Å (5 O), In at 2.17 Å (6 O), In at 2.35 Å (5 O)", "atoms_within_3.5_Å_of_the_moving_O_xyz": "O 0.00 0.00 0.00; Zn 1.09 1.65 0.35; Ga -0.51 0.13 2.05; In -1.69 -1.03 -0.89; In 1.28 -1.94 0.33; O 0.35 -1.57 2.17; Zn 0.26 0.78 -2.62; O -2.09 1.00 1.52; O 0.83 1.34 2.29; O -0.20 -2.67 -0.93; O -1.00 -0.62 -2.95; O 2.70 1.51 -0.72; O 1.85 -0.60 -2.54; O -2.64 -1.72 0.96", "imaginary_wavenumber_cm⁻¹": 54}, "end": {"metals_about_the_emptied_site": "SnZn3"}, "end_over_the_start_eV": {"r²SCAN": -0.68, "HSE06": -0.62, "DD-PBE0": -0.6, "HISS": -0.39, "HSE06, relaxed": -0.63}, "barrier_eV": {"r²SCAN": 0.81, "HSE06": 0.87, "DD-PBE0": 0.89, "HISS": 1.09, "HSE06, relaxed": 0.87}, "barrier's_range_across_methods": {"eV": 0.28, "percent_of_their_mean": 31}, "zero-point_change_eV": -0.03, "other_saddles_that_slow_it": [{"over_r²SCAN's_highest_eV": {"r²SCAN": -0.04, "HSE06": 0.05, "DD-PBE0": 0.06, "HISS": 0.26}, "imaginary_wavenumber_cm⁻¹": 75, "zero-point_change_eV": -0.08, "prefactor_THz": {"100 °C": 12.0, "250 °C": 7.7, "400 °C": 6.3}}], "rates": {"100 °C": {"prefactor_THz": 1.6, "log10_of_the_rate_per_second": {"r²SCAN": 1.3, "HSE06": 0.2, "DD-PBE0": -0.1, "HISS": -5.0, "HSE06, relaxed": 0.3}, "range_in_decades": 6.3}, "250 °C": {"prefactor_THz": 1.3, "log10_of_the_rate_per_second": {"r²SCAN": 4.3, "HSE06": 3.6, "DD-PBE0": 3.4, "HISS": 0.0, "HSE06, relaxed": 3.6}, "range_in_decades": 4.4}, "400 °C": {"prefactor_THz": 1.2, "log10_of_the_rate_per_second": {"r²SCAN": 6.0, "HSE06": 5.4, "DD-PBE0": 5.3, "HISS": 2.7, "HSE06, relaxed": 5.4}, "range_in_decades": 3.3}}, "notes": ["Its rates count the other saddle given too, while the barrier and the prefactor beside them are those of r²SCAN's highest alone. A height over it is from single points at both saddles, as the search left them, with spin tested only at a narrow gap. Relaxed HSE06 takes HSE06's."]}]}, {"charge": "0", "start": {"vacant_O_site_in_the_perfect_film": {"its_metals_(and_how_many_O_each_has)": "Ga at 1.83 Å (4 O), Sn at 2.00 Å (6 O), Zn at 2.03 Å (6 O)", "Bader_charge_e": -1.31, "electron's_potential_energy_over_the_mean_at_O_eV": 0.04}, "trapped_electrons": {"of_the_highest_filled_level": "Ga with 3 O has 15% (and gains 0.55 e), Sn with 5 O has 13% (and gains 0.66 e)", "closest_of_those_metals": "Ga–Sn at 2.78 Å, against 3.34 in the perfect film"}}, "search": "15 relaxations at neighbouring places, 12 NEBs and 13 saddles", "ionising": "It can give electrons to the conduction band. In r²SCAN the lowest such way found has its top 0.40 eV over the start. That is only an upper bound, and has no rate, since the band lies well over its true edge at this k-point. That way is lower than any hop that was found at this charge, so in r²SCAN it would probably ionise first.", "hops": [{"hop": "the vacancy moves", "saddles_on_the_way": 1, "film's_change": {"furthest_move": "O by 3.21 Å", "move_over_0.5_Å": "1 O", "bonds_broken": "2 Sn–O and 1 Zn–O", "bonds_made": "1 Ga–O and 1 Zn–O"}, "saddle": {"its_unstable_mode_moves_most": "O", "moving_O's_metals": "Ga at 2.04 Å (4 O), Sn at 2.08 Å (5 O), Zn at 2.35 Å (5 O), Sn at 2.51 Å (6 O)", "atoms_within_3.5_Å_of_the_moving_O_xyz": "O 0.00 0.00 0.00; Ga 1.60 1.15 0.51; Sn -0.81 -0.30 1.89; Zn -0.81 2.13 -0.56; Sn -1.40 -1.11 -1.76; O -1.75 1.50 1.16; O 0.43 -0.87 -2.65; O 2.76 0.21 -0.59; O 1.23 2.46 -0.71; O -0.42 -2.35 1.86; Zn 2.78 -1.57 0.54; In 1.97 0.63 -2.56; O -1.65 -2.84 -0.63; O -2.76 -0.99 1.62", "imaginary_wavenumber_cm⁻¹": 276}, "end": {"trapped_electrons": {"of_the_highest_filled_level": "Sn with 5 O has 26% (and gains 0.95 e)"}, "metals_about_the_emptied_site": "Sn3Zn"}, "end_over_the_start_eV": {"r²SCAN": 0.17, "HSE06": 0.08, "DD-PBE0": 0.09, "HISS": 0.13, "HSE06, relaxed": 0.07}, "barrier_eV": {"r²SCAN": 1.85, "HSE06": 2.07, "DD-PBE0": 2.16, "HISS": 2.69, "HSE06, relaxed": 2.06}, "barrier's_range_across_methods": {"eV": 0.84, "percent_of_their_mean": 39}, "zero-point_change_eV": -0.1, "rates": {"100 °C": {"prefactor_THz": 1600.0, "log10_of_the_rate_per_second": {"DD-PBE0": -14.0, "HISS": -21.2}, "range_in_decades": 7.1}, "250 °C": {"prefactor_THz": 1100.0, "log10_of_the_rate_per_second": {"DD-PBE0": -5.8, "HISS": -10.9}, "range_in_decades": 5.1}, "400 °C": {"prefactor_THz": 980.0, "log10_of_the_rate_per_second": {"DD-PBE0": -1.2, "HISS": -5.2}, "range_in_decades": 4.0}}, "notes": ["At the saddle, in r²SCAN, HSE06 and relaxed HSE06, the highest filled level lies over the conduction edge or within 0.3 eV of it, so in a larger cell the band may take its electrons."]}], "notes": ["The search went on past any minimum in which its electrons stayed on the same two metals, or in the same lone pair of a Sn, Sb or Ge, and counted that as its own site."]}], "note_on_the_runs": "A run of rough relaxations has up to four, with the time of all and the steps of the longest.", "run_times": ["rough r²SCAN relaxations of a search, in our DFT code, 11 runs (144 atoms): 377 to 1,247 s each on 4 vCPUs (AMD EPYC, Intel Xeon).", "rough r²SCAN bands, with their saddles and descents, in our DFT code, 63 runs (144 atoms): 262 to 4,403 s each on 4 vCPUs (AMD EPYC, AMD EPYC 9755, Intel Xeon).", "r²SCAN saddle search and single point, in our DFT code, 5 runs (144 atoms): 196 to 413 s each on 8 vCPUs (AMD EPYC, AMD EPYC 9755).", "single points in HSE06, DD-PBE0, HISS, with the search for lower states, in our DFT code, 8 runs (144 atoms): 35 to 101 s each on one H100.", "HSE06 saddle search and single point, in our DFT code, 4 runs (144 atoms): 27 to 41 s each on one H100.", "r²SCAN relaxation and single point, in our DFT code, 4 runs (144 atoms): 134 to 194 s each on 8 vCPUs (AMD EPYC, AMD EPYC 9755).", "HSE06 relaxation and single point, in our DFT code, 4 runs (144 atoms): 21 to 24 s each on one H100.", "the whole cell's rough r²SCAN force constants, by finite differences, in our DFT code, 8 runs (144 atoms): 129 to 187 s each on one H100.", "single points in r²SCAN, HSE06, DD-PBE0, HISS, with the search for lower states, in our DFT code, 4 runs (144 atoms): 37 to 51 s each on one H100."]}